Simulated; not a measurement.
{"material": "Pm-3m TmTl(100) on P-43m Cu₃VSe₄(100)", "family": "metals on semiconductors and insulators", "design": {"substrate": "Cu3VSe4", "film": "TmTl", "fit": 1}, "method": "One abrupt interface between two stoichiometric slabs in vacuum, at 0 K, with the film strained to the substrate. Indices are on the axes of each space group's standard setting. Each crystal was relaxed beforehand in r²SCAN+rVV10 in VASP. The learned potential PET-MAD ranked its faces and endings, and with D3 chose the arrangement, and but for magnetic metals and some other magnets set the film's thinning and inner displacements and each slab's far face, which DFT holds as they are. r²SCAN+rVV10 in our DFT code (PAW, 480 eV, dipole correction) relaxed up to 6 Å on each side of the interface, and the same atoms of each slab alone, for up to three pairs of endings. The values are those of the pair with the highest work of separation less the cost of its two cuts, which is the potential's less what the bare slabs gain in DFT. Band edges are those of the unstrained bulk crystals in HSE06, plus any spin–orbit shift from r²SCAN in VASP, lined up by the atoms' potentials in each slab's middle, and followed to the interface along any field there.", "check_against_measurements": {"summary": "The barriers were compared with published measurements on 249 pairs, whatever face was measured and with a pair's two barriers related by its measured gap, and were 0.45 eV off for electrons and 0.53 for holes (root mean square), with the largest misses on wide gaps. Their differences between two substrates under one metal beat predicting none, though for electrons only narrowly without the gaps of over 5 eV, but those between two metals on one substrate didn't: they were 0.44 eV off against 0.38, though 70% of those measured at 0.2 eV or more had the right sign. The works were compared with those of 62 pairs, mostly from liquid drops on ceramics or glass and then raised by 28% (the median by which the solid metals' calculated surface energies exceed their liquids' measured surface tensions), and were 0.76 J/m² too high on average, most of all on nitrides, SiC and diamond, and their differences were worse than predicting none (1.04 against 0.54 J/m²). The dipole is unchecked. Where two metals' barriers were calculated to differ by 0.65 eV or more, the measured difference was typically a third of that, so a ranking of metals is the calculation's, and may not hold in real contacts. The 25 electron barriers that were calculated at 0.6 eV or less, with 1.5 eV or more for holes, were 0.5 eV too low on average. About a fifth of the library was added after this comparison: most of its magnets, ordered alloys and semimetals, every crystal of over 24 atoms, and those with Pr, Nd or a noble gas. Eleven electron barriers with those metals, seven of them Cr's, were then 0.77 eV off, or 0.43 without Cr on BN, which was 2.2 eV too low. Three more were stopped unfinished.", "properties": {"electron barrier": {"bar": "missed, with an error in a change of substrate of 0.63 eV, against a bar of 0.40 and 1.31 for predicting no change", "least_change_taken_as_resolved": "0.65 eV"}, "hole barrier": {"bar": "missed, with an error in a change of substrate of 0.80 eV, against a bar of 0.40 and 1.71 for predicting no change", "least_change_taken_as_resolved": "0.8 eV"}}, "failed": {"a barrier's change between two metals on one substrate": "an error of 0.44 eV, against a bar of 0.40 and 0.38 for predicting no change", "work of separation": "an error in a change of 1.04 J/m², against a bar of 0.45 and 0.54 for predicting no change"}}, "known_limit": "Against measurements of liquid metals on crystals with a gap, this method's works of separation did worse than predicting no change. They are those of ideal, clean faces, and can be many times the measured ones, above all on diamond, SiC and nitrides. Where our DFT code holds a lanthanide's 4f shell in the core, it uses pslibrary's PAW files with an added f projector. That projector was set by agreement with VASP, so a repeat in VASP isn't wholly independent.", "warnings": ["The 4f electrons of Tm are held in the core, as for a trivalent atom, by pslibrary's PAW files with an added f projector that was set by agreement with VASP.", "Nothing tests how far the two crystals would react in time, or whether this interface could be grown. Other faces, endings or oxygen contents can give very different values."], "caution": "Some of these results are doubtful; see the notes after them.", "substrate": {"formula": "Cu3VSe4", "space_group": "P-43m", "lattice_lengths_A": [5.546, 5.546, 5.546], "face": "(100)", "cells_in_the_ending": 2, "outer_planes_before_relaxing": "Cu, Se₄ at 1.4 Å, Cu₄V₂ at 2.8 Å", "on_the_relaxed_bare_face": "each element's outermost atom lies at a depth of 0.0 Å for Cu, 0.0 Å for Se and 1.5 Å for V", "hse06_gap_eV": 1.7, "r2scan_rvv10_gap_without_spin_orbit_coupling_eV": 0.99, "spin_orbit_coupling_included": true, "bare_ionisation_energy_eV": 5.76, "bare_electron_affinity_eV": 4.07}, "film": {"formula": "TmTl", "space_group": "Pm-3m", "lattice_lengths_A": [3.707, 3.707, 3.707], "face": "(100)", "cells_in_the_ending": 1, "outer_planes_before_relaxing": "Tm, Tl at 1.9 Å", "on_the_relaxed_bare_face": "each element's outermost atom lies at a depth of 0.0 Å for Tm and 1.7 Å for Tl", "note": "The lattice lengths are the unstrained crystal's, and the bare levels the strained film's.", "bare_work_function_eV": 3.47}, "fit": "9 cells of TmTl(100) on 4 of Cu₃VSe₄(100), with [001] along [001], in 123.1 Å² and 200 atoms; the film is strained by −0.3% and −0.3% in the plane and +0.7% along its normal", "values": {"electron_barrier_eV": 0.54, "hole_barrier_eV": 1.15, "work_of_separation_J_per_m2": 2.33, "shortest_distance_across_A": 2.68, "interface_dipole_eV": -1.14}, "standard_errors": {}, "definitions": {"electron_barrier_eV": "The substrate's conduction edge less the Fermi level.", "hole_barrier_eV": "The Fermi level less the substrate's valence edge.", "work_of_separation_J_per_m2": "The energy to part the interface into two relaxed slabs, with the film still strained.", "shortest_distance_across_A": "The shortest distance between an atom of the substrate and one of the film.", "interface_dipole_eV": "How far joining raises the film's levels against the substrate's, from where a common vacuum level puts them."}, "search": ["the learned potential PET-MAD, with D3's dispersion, relaxed 32 placings of 2 pairs of endings, and has a work of separation of 2.41 J/m² for this one", "Cu₃VSe₄(100) is made neutral by a partly filled outer plane, and ends, before relaxing and in 2 cells of its face, in Cu, Se₄ at 1.4 Å, Cu₄V₂ at 2.8 Å", "TmTl ends, before relaxing and in one cell of its face, in Tm, Tl at 1.9 Å", "the potential has no spin, and was given Y in place of Tm"], "other_endings": [], "bonding": "shortest distance across 2.68 Å (Tm–Se, the film's atom first); contacts within 1.17 times their covalent radii and 0.7 Å of both atoms' shortest: Tm–Se 17.9 per nm² at 2.68–3.11 Å, Tm–Cu 9.8 per nm² at 2.80–3.50 Å, Tl–Cu 1.6 per nm² at 2.91–2.92 Å, Tm–V 1.6 per nm² at 3.46 Å", "structure": {"cell_A": [[0.0, 11.093, 0.0], [-11.093, 0.0, 0.0], [0.0, 0.0, 50.4]], "symbols": "Cu Se Se Se Se Cu Cu V Cu Cu V Se Se Se Se Cu Cu Se Se Se Se Cu Cu V Cu Cu V Se Se Se Se Cu Cu Se Se Se Se Cu Cu V Cu Cu V Se Se Se Se Cu Cu Se Se Se Se Cu Cu V Cu Cu V Se Se Se Se Cu Cu Se Se Se Se Cu Cu V Cu Cu V Se Se Se Se Cu Cu Se Se Se Se Cu Cu V Cu Cu V Se Se Se Se Cu Cu Se Se Se Se Cu Cu V Cu Cu V Se Se Se Se Cu Cu Se Se Se Se Cu Cu V Cu Cu V Se Se Se Se Cu Tl Tm Tl Tm Tl Tm Tl Tm Tl Tm Tl Tm Tl Tm Tl Tm Tl Tm Tl Tm Tl Tm Tl Tm Tl Tm Tl Tm Tl Tm Tl Tm Tl Tm Tl Tm Tl Tm Tl Tm Tl Tm Tl Tm Tl Tm Tl Tm Tl Tm Tl Tm Tl Tm Tl Tm Tl Tm Tl Tm Tl Tm Tl Tm Tl Tm Tl Tm Tl Tm Tl Tm", "substrate_atoms": 128, "positions_from_the_learned_potential_A": [[-2.78, 8.32, 7.27], [-1.39, 9.7, 8.41], [-4.17, 6.93, 8.41], [-1.47, 4.08, 8.36], [-9.64, 7.0, 8.36], [-11.08, 8.27, 9.75], [-8.37, 5.56, 9.75], [-2.78, 8.31, 9.81], [-0.02, 2.81, 9.75], [-2.74, 5.52, 9.75], [-2.78, 2.77, 9.72], [-9.68, 4.13, 11.12], [-1.42, 6.96, 11.12], [-9.68, 9.67, 11.1], [-1.42, 1.41, 11.1], [-2.77, 8.32, 12.53], [-2.77, 2.77, 12.53], [-1.42, 9.68, 13.94], [-4.13, 6.96, 13.94], [-1.42, 4.13, 13.94], [-9.68, 6.96, 13.94], [-0.0, 8.32, 15.3], [-8.32, 5.55, 15.3], [-2.77, 8.32, 15.3], [-0.0, 2.77, 15.3], [-2.77, 5.55, 15.3], [-2.77, 2.77, 15.3], [-9.68, 4.13, 16.66], [-1.42, 6.96, 16.66], [-9.68, 9.68, 16.66], [-1.42, 1.42, 16.66], [-2.77, 8.32, 18.08], [-2.77, 2.77, 18.08], [-1.42, 9.68, 19.49], [-4.13, 6.96, 19.49], [-1.42, 4.13, 19.49], [-9.68, 6.96, 19.49], [-0.0, 8.32, 20.85], [-8.32, 5.55, 20.85], [-2.77, 8.32, 20.85], [-0.0, 2.77, 20.85], [-2.77, 5.55, 20.85], [-2.77, 2.77, 20.85], [-9.68, 4.13, 22.21], [-1.42, 6.96, 22.21], [-9.68, 9.68, 22.21], [-1.42, 1.42, 22.21], [-2.76, 8.31, 23.65], [-2.6, 2.95, 23.58], [-1.34, 9.6, 25.11], [-4.05, 6.89, 25.11], [-1.26, 4.28, 25.08], [-9.83, 6.81, 25.07], [-0.07, 8.12, 26.58], [-8.52, 5.49, 26.6], [-2.85, 8.4, 26.45], [-11.03, 2.95, 26.57], [-2.58, 5.61, 26.57], [-2.72, 2.83, 26.21], [-9.34, 3.77, 28.32], [-1.78, 7.32, 28.33], [-9.62, 9.76, 27.67], [-1.48, 1.34, 27.68], [-1.92, 3.63, 28.73], [-8.33, 2.77, 7.27], [-6.93, 4.16, 8.41], [-9.72, 1.38, 8.41], [-7.01, 9.63, 8.36], [-4.09, 1.46, 8.36], [-5.53, 2.72, 9.75], [-2.82, 0.02, 9.75], [-8.32, 2.77, 9.81], [-5.57, 8.36, 9.75], [-8.28, 11.07, 9.75], [-8.32, 8.31, 9.72], [-4.13, 9.67, 11.12], [-6.97, 1.41, 11.12], [-4.13, 4.12, 11.1], [-6.97, 6.96, 11.1], [-8.32, 2.77, 12.53], [-8.32, 8.32, 12.53], [-6.96, 4.13, 13.94], [-9.68, 1.42, 13.94], [-6.96, 9.68, 13.94], [-4.13, 1.42, 13.94], [-5.55, 2.77, 15.3], [-2.77, 11.09, 15.3], [-8.32, 2.77, 15.3], [-5.55, 8.32, 15.3], [-8.32, 11.09, 15.3], [-8.32, 8.32, 15.3], [-4.13, 9.68, 16.66], [-6.96, 1.42, 16.66], [-4.13, 4.13, 16.66], [-6.96, 6.96, 16.66], [-8.32, 2.77, 18.08], [-8.32, 8.32, 18.08], [-6.96, 4.13, 19.49], [-9.68, 1.42, 19.49], [-6.96, 9.68, 19.49], [-4.13, 1.42, 19.49], [-5.55, 2.77, 20.85], [-2.77, 11.09, 20.85], [-8.32, 2.77, 20.85], [-5.55, 8.32, 20.85], [-8.32, 11.09, 20.85], [-8.32, 8.32, 20.85], [-4.13, 9.68, 22.21], [-6.96, 1.42, 22.21], [-4.13, 4.13, 22.21], [-6.96, 6.96, 22.21], [-8.32, 2.79, 23.65], [-8.49, 8.15, 23.58], [-7.05, 4.21, 25.12], [-9.74, 1.5, 25.11], [-7.04, 9.6, 24.78], [-4.05, 1.5, 24.78], [-5.51, 2.73, 26.12], [-2.82, 0.03, 26.12], [-8.24, 2.69, 26.44], [-5.58, 8.37, 26.12], [-8.27, 11.06, 26.13], [-8.38, 8.26, 26.21], [-4.4, 9.94, 27.58], [-6.7, 1.15, 27.59], [-4.21, 4.07, 27.67], [-6.88, 7.03, 27.68], [-9.19, 7.45, 28.7], [-5.55, 11.09, 43.13], [-7.4, 9.25, 41.37], [-5.55, 0.01, 39.49], [-7.4, 9.25, 37.52], [-5.55, 0.0, 35.65], [-7.37, 9.28, 33.66], [-5.56, 0.0, 31.54], [-7.02, 9.63, 29.04], [-5.55, 3.7, 43.13], [-7.4, 1.85, 41.37], [-5.55, 3.7, 39.49], [-7.4, 1.85, 37.52], [-5.55, 3.7, 35.65], [-7.37, 1.81, 33.69], [-5.46, 3.56, 31.56], [-7.63, 2.08, 29.98], [-5.55, 7.39, 43.13], [-7.4, 5.55, 41.37], [-5.55, 7.4, 39.49], [-7.4, 5.55, 37.52], [-5.55, 7.4, 35.65], [-7.35, 5.6, 33.67], [-5.65, 7.53, 31.56], [-7.46, 5.55, 29.93], [-1.85, 11.09, 43.13], [-3.7, 9.25, 41.37], [-1.85, 0.01, 39.49], [-3.7, 9.25, 37.52], [-1.86, 0.0, 35.65], [-3.75, 9.28, 33.69], [-1.99, 0.08, 31.56], [-3.48, 9.01, 29.99], [-1.85, 3.7, 43.13], [-3.7, 1.85, 41.37], [-1.85, 3.7, 39.49], [-3.7, 1.85, 37.52], [-1.86, 3.7, 35.65], [-3.74, 1.81, 33.66], [-2.02, 3.54, 31.61], [-4.09, 1.47, 29.04], [-1.85, 7.39, 43.13], [-3.7, 5.55, 41.37], [-1.85, 7.4, 39.49], [-3.7, 5.55, 37.52], [-1.86, 7.4, 35.65], [-3.76, 5.49, 33.66], [-1.78, 7.32, 31.99], [-3.67, 5.54, 29.93], [-9.25, 11.09, 43.13], [-0.01, 9.25, 41.37], [-9.24, 0.01, 39.49], [-0.01, 9.25, 37.52], [-9.25, 0.0, 35.65], [-11.05, 9.3, 33.66], [-9.11, 11.0, 31.55], [-0.0, 9.2, 29.92], [-9.25, 3.7, 43.13], [-0.01, 1.85, 41.37], [-9.24, 3.7, 39.49], [-0.01, 1.85, 37.52], [-9.25, 3.7, 35.65], [-0.06, 1.79, 33.67], [-9.32, 3.77, 31.99], [-0.02, 1.89, 29.94], [-9.25, 7.39, 43.13], [-0.01, 5.55, 41.37], [-9.24, 7.4, 39.49], [-0.01, 5.55, 37.52], [-9.25, 7.4, 35.65], [-0.01, 5.55, 33.75], [-9.08, 7.57, 31.61], [-0.01, 5.54, 29.79]], "relaxed_positions_A": [[-2.78, 8.32, 7.27], [-1.39, 9.7, 8.41], [-4.17, 6.93, 8.41], [-1.47, 4.08, 8.36], [-9.64, 7.0, 8.36], [-11.08, 8.27, 9.75], [-8.37, 5.56, 9.75], [-2.78, 8.31, 9.81], [-0.02, 2.81, 9.75], [-2.74, 5.52, 9.75], [-2.78, 2.77, 9.72], [-9.68, 4.13, 11.12], [-1.42, 6.96, 11.12], [-9.68, 9.67, 11.1], [-1.42, 1.41, 11.1], [-2.77, 8.32, 12.53], [-2.77, 2.77, 12.53], [-1.42, 9.68, 13.94], [-4.13, 6.96, 13.94], [-1.42, 4.13, 13.94], [-9.68, 6.96, 13.94], [0.0, 8.32, 15.3], [-8.32, 5.55, 15.3], [-2.77, 8.32, 15.3], [0.0, 2.77, 15.3], [-2.77, 5.55, 15.3], [-2.77, 2.77, 15.3], [-9.68, 4.13, 16.66], [-1.42, 6.96, 16.66], [-9.68, 9.68, 16.66], [-1.42, 1.42, 16.66], [-2.77, 8.32, 18.08], [-2.77, 2.77, 18.08], [-1.42, 9.68, 19.49], [-4.13, 6.96, 19.49], [-1.42, 4.13, 19.49], [-9.68, 6.96, 19.49], [0.0, 8.32, 20.85], [-8.32, 5.55, 20.85], [-2.77, 8.32, 20.85], [0.0, 2.77, 20.85], [-2.77, 5.55, 20.85], [-2.77, 2.77, 20.85], [-9.68, 4.13, 22.21], [-1.42, 6.96, 22.21], [-9.68, 9.68, 22.21], [-1.42, 1.42, 22.21], [-2.76, 8.3, 23.7], [-2.71, 2.84, 23.54], [-1.26, 9.46, 25.24], [-3.98, 6.91, 25.25], [-1.44, 4.3, 24.92], [-9.65, 6.79, 24.91], [-0.02, 7.73, 26.66], [-9.86, 5.58, 27.1], [-2.75, 8.31, 26.57], [-11.08, 3.37, 26.67], [-1.25, 5.52, 27.1], [-2.73, 2.85, 26.16], [-9.16, 3.62, 28.76], [-1.95, 7.46, 28.78], [-9.6, 9.69, 27.7], [-1.5, 1.4, 27.7], [-1.83, 3.7, 28.68], [-8.33, 2.77, 7.27], [-6.93, 4.16, 8.41], [-9.72, 1.38, 8.41], [-7.01, 9.63, 8.36], [-4.09, 1.46, 8.36], [-5.53, 2.72, 9.75], [-2.82, 0.02, 9.75], [-8.32, 2.77, 9.81], [-5.57, 8.36, 9.75], [-8.28, 11.07, 9.75], [-8.32, 8.31, 9.72], [-4.13, 9.67, 11.12], [-6.97, 1.41, 11.12], [-4.13, 4.12, 11.1], [-6.97, 6.96, 11.1], [-8.32, 2.77, 12.53], [-8.32, 8.32, 12.53], [-6.96, 4.13, 13.94], [-9.68, 1.42, 13.94], [-6.96, 9.68, 13.94], [-4.13, 1.42, 13.94], [-5.55, 2.77, 15.3], [-2.77, 11.09, 15.3], [-8.32, 2.77, 15.3], [-5.55, 8.32, 15.3], [-8.32, 11.09, 15.3], [-8.32, 8.32, 15.3], [-4.13, 9.68, 16.66], [-6.96, 1.42, 16.66], [-4.13, 4.13, 16.66], [-6.96, 6.96, 16.66], [-8.32, 2.77, 18.08], [-8.32, 8.32, 18.08], [-6.96, 4.13, 19.49], [-9.68, 1.42, 19.49], [-6.96, 9.68, 19.49], [-4.13, 1.42, 19.49], [-5.55, 2.77, 20.85], [-2.77, 11.09, 20.85], [-8.32, 2.77, 20.85], [-5.55, 8.32, 20.85], [-8.32, 11.09, 20.85], [-8.32, 8.32, 20.85], [-4.13, 9.68, 22.21], [-6.96, 1.42, 22.21], [-4.13, 4.13, 22.21], [-6.96, 6.96, 22.21], [-8.34, 2.79, 23.7], [-8.38, 8.25, 23.54], [-7.11, 4.17, 25.25], [-9.84, 1.63, 25.24], [-7.01, 9.68, 24.83], [-4.08, 1.4, 24.83], [-5.55, 2.66, 26.18], [-2.75, -0.02, 26.16], [-8.34, 2.77, 26.56], [-5.55, 8.42, 26.18], [-8.34, 11.11, 26.16], [-8.37, 8.24, 26.16], [-4.36, 9.96, 27.66], [-6.74, 1.12, 27.67], [-4.2, 3.95, 27.74], [-6.9, 7.14, 27.74], [-9.27, 7.39, 28.68], [-5.55, 11.09, 42.98], [-7.4, 9.24, 41.21], [-5.55, 0.0, 39.33], [-7.4, 9.24, 37.36], [-5.55, -0.0, 35.5], [-7.37, 9.27, 33.48], [-5.56, -0.0, 31.58], [-7.1, 9.59, 29.08], [-5.55, 3.69, 42.98], [-7.4, 1.85, 41.21], [-5.55, 3.7, 39.33], [-7.4, 1.84, 37.36], [-5.55, 3.69, 35.5], [-7.36, 1.8, 33.64], [-5.46, 3.64, 31.56], [-7.47, 1.95, 30.11], [-5.55, 7.39, 42.98], [-7.4, 5.54, 41.21], [-5.55, 7.4, 39.33], [-7.4, 5.54, 37.36], [-5.55, 7.39, 35.5], [-7.35, 5.62, 33.57], [-5.65, 7.44, 31.57], [-7.44, 5.56, 29.9], [-1.85, 11.09, 42.98], [-3.7, 9.24, 41.21], [-1.85, 0.0, 39.33], [-3.7, 9.24, 37.36], [-1.85, -0.0, 35.5], [-3.75, 9.29, 33.64], [-1.93, 0.09, 31.56], [-3.64, 9.14, 30.11], [-1.85, 3.69, 42.98], [-3.7, 1.85, 41.21], [-1.85, 3.7, 39.33], [-3.7, 1.84, 37.36], [-1.85, 3.69, 35.5], [-3.74, 1.82, 33.47], [-1.94, 3.6, 31.59], [-4.0, 1.5, 29.08], [-1.85, 7.39, 42.98], [-3.7, 5.54, 41.21], [-1.85, 7.4, 39.33], [-3.7, 5.54, 37.36], [-1.85, 7.39, 35.5], [-3.75, 5.47, 33.57], [-1.85, 7.38, 32.06], [-3.67, 5.53, 29.9], [-9.25, 11.09, 42.98], [-0.0, 9.24, 41.21], [-9.24, 0.0, 39.33], [-0.01, 9.24, 37.36], [-9.25, -0.0, 35.5], [-11.02, 9.3, 33.57], [-9.17, 10.99, 31.56], [-0.03, 9.22, 29.93], [-9.25, 3.69, 42.98], [-0.0, 1.85, 41.21], [-9.24, 3.7, 39.33], [-0.01, 1.84, 37.36], [-9.25, 3.69, 35.5], [-0.08, 1.79, 33.57], [-9.25, 3.7, 32.07], [0.02, 1.87, 29.93], [-9.25, 7.39, 42.98], [-0.0, 5.54, 41.21], [-9.24, 7.4, 39.33], [-0.01, 5.54, 37.36], [-9.25, 7.39, 35.5], [-0.01, 5.54, 33.59], [-9.17, 7.49, 31.59], [-0.0, 5.54, 29.74]], "largest_force_eV_per_A": 0.051}, "notes_on_the_results": {"warnings": ["Cu₃VSe₄'s bare levels, and so the dipole, are those of its partly filled plane, and may be far from a real surface's. So may the line-up, where the crystals hardly bond.", "The joined cell has rearranged, moving an atom of Cu in Cu₃VSe₄ by 1.7 Å, and another search could end elsewhere.", "The crystals have begun to react or mix, and the values include that. These atoms have lost at least half of their shortest bonds to their own crystal, and are bonded to the other: 2 Cu of Cu₃VSe₄ (from Se to Tm).", "Alone, the slab of Cu₃VSe₄ has rearranged, moving an atom of Cu by 3.9 Å. Its bare levels are that slab's, and the work is measured against it."]}, "run_times": ["structure search with the learned potential PET-MAD and D3 (200 atoms): 311 s on 16 vCPUs (AMD EPYC).", "r²SCAN+rVV10 potentials and edges of a bulk crystal in our DFT code (8 atoms): 6 s on 16 vCPUs (Intel Xeon).", "HSE06 band edges of a bulk crystal in our DFT code (8 atoms): 11 s on 16 vCPUs (Intel Xeon).", "r²SCAN+rVV10 relaxation of a slab in our DFT code, 4 runs (72 to 200 atoms): 206 to 3,906 s each on 16 vCPUs (Intel Xeon).", "r²SCAN+rVV10 single point of a slab in our DFT code (200 atoms): 638 s on 60 vCPUs (AMD EPYC).", "r²SCAN+rVV10 single point of a slab in our DFT code, 2 runs (72 to 128 atoms): 313 to 517 s each on 16 vCPUs (Intel Xeon)."]}